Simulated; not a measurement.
{"series": "Wet etching by NH₂O⁻, with 3 further water molecules: Si–NHSiH₃, with NH₂ or F on the centre", "what_changes": "the number of F groups on the centre", "about": "These values are gathered from the members' own records, and the series may have further members that aren't given here. A pair of members is compared in the methods that have both. The methods disagree on it if two put it in opposite orders, each by more than any stated margin, and it's otherwise too close to tell if one is within that margin. Signs are counted likewise. A percentage is null where the mean size is within the margin. Agreement between methods doesn't show that they're right.", "quantities": [{"quantity": "the free-energy barrier at 25 °C, in kJ/mol, as the largest rise from the separate reactants, their complex or an intermediate", "methods_and_checks": ["Each cluster is a free molecule, whose name gives the bond that breaks after a dash, or as atoms 1 and 2 of its SMILES, and one step's rate isn't a film's etch rate. The functionals' values are def2-TZVPD single points by PySCF 2.15.1, in SMD water unless another continuum is named, on B3LYP-D4's structures, which a learned potential proposed, and with B3LYP-D4's vibrations. Any CCSD(T) is Psi4 1.11's DLPNO, with MP2's correction to the basis limit and ωB97M-V's solvation. The separate reactants are the cluster alone, and the etchant with its waters, each at 1 mol/L but for water, which is pure. Every method's barrier is along the path whose top is the lowest found by ωB97M-V, though it may start from a minimum beside that path, and every method's highest free energy is on that same path, which needn't be the lowest by the other methods. These calculations missed their check against measurements. ωB97M-V's barriers are 13 kJ/mol (17%) off on average for molecules in water, and order 49 of 53 clearly different pairs rightly, but its differences are about as far off as the measured ones are large. Against films' etch rates it's 27 kJ/mol (30%) off for Si, Ge and their compounds, and 44 (54%) too low for metals' oxides. It orders only 24 of 35 clear pairs of films rightly, and wrongly makes nitride faster than silica in dilute HF, and Ge slower than Si in H₂O₂."], "members": [{"member": "Si(NH₂)₃–NHSiH₃", "note": "Associative.", "ωB97M-V": 68.1, "PBE0-D3(BJ)": 67.4, "r²SCAN-D4": 63.0, "LC-ωPBE-D3(BJ)": 71.2, "ωB97M-V in C-PCM": 80.8}, {"member": "Si(NH₂)₂F–NHSiH₃", "note": "Associative. Its record lists a doubt.", "ωB97M-V": 61.7, "PBE0-D3(BJ)": 63.0, "r²SCAN-D4": 59.8, "LC-ωPBE-D3(BJ)": 62.2, "ωB97M-V in C-PCM": 58.5}, {"member": "SiF₃–NHSiH₃", "note": "Associative.", "ωB97M-V": 37.6, "PBE0-D3(BJ)": 43.5, "r²SCAN-D4": 41.4, "LC-ωPBE-D3(BJ)": 40.5, "CCSD(T)": 44.3, "ωB97M-V in C-PCM": 34.9}], "agreement": {"margin": 4.0, "all methods": {"on_each_member's_sign": {"agree": 3, "disagree": 0}, "on_each_pair's_order": {"agree": 2, "disagree": 0, "too_close_to_tell": 1}}, "PBE0-D3(BJ) against ωB97M-V": {"on_each_member's_sign": {"agree": 3, "disagree": 0}, "on_each_pair's_order": {"agree": 3, "disagree": 0}, "mean_difference": 2.17, "mean_absolute_difference_as_percent_of_the_mean_size": 4.7, "mean_absolute_difference_in_changes_between_members_as_percent_of_their_mean_size": 21.6}, "r²SCAN-D4 against ωB97M-V": {"on_each_member's_sign": {"agree": 3, "disagree": 0}, "on_each_pair's_order": {"agree": 2, "disagree": 0, "too_close_to_tell": 1}, "mean_difference": -1.07, "mean_absolute_difference_as_percent_of_the_mean_size": 6.5, "mean_absolute_difference_in_changes_between_members_as_percent_of_their_mean_size": 29.2}, "LC-ωPBE-D3(BJ) against ωB97M-V": {"on_each_member's_sign": {"agree": 3, "disagree": 0}, "on_each_pair's_order": {"agree": 3, "disagree": 0}, "mean_difference": 2.17, "mean_absolute_difference_as_percent_of_the_mean_size": 3.9, "mean_absolute_difference_in_changes_between_members_as_percent_of_their_mean_size": 8.5}, "ωB97M-V in C-PCM against ωB97M-V": {"on_each_member's_sign": {"agree": 3, "disagree": 0}, "on_each_pair's_order": {"agree": 3, "disagree": 0}, "mean_difference": 2.27, "mean_absolute_difference_as_percent_of_the_mean_size": 11.1, "mean_absolute_difference_in_changes_between_members_as_percent_of_their_mean_size": 52.1}}}, {"quantity": "the path's highest free energy above the separate reactants at 25 °C, in kJ/mol", "methods_and_checks": ["Each cluster is a free molecule, whose name gives the bond that breaks after a dash, or as atoms 1 and 2 of its SMILES, and one step's rate isn't a film's etch rate. The functionals' values are def2-TZVPD single points by PySCF 2.15.1, in SMD water unless another continuum is named, on B3LYP-D4's structures, which a learned potential proposed, and with B3LYP-D4's vibrations. Any CCSD(T) is Psi4 1.11's DLPNO, with MP2's correction to the basis limit and ωB97M-V's solvation. The separate reactants are the cluster alone, and the etchant with its waters, each at 1 mol/L but for water, which is pure. Every method's barrier is along the path whose top is the lowest found by ωB97M-V, though it may start from a minimum beside that path, and every method's highest free energy is on that same path, which needn't be the lowest by the other methods. These calculations missed their check against measurements. ωB97M-V's barriers are 13 kJ/mol (17%) off on average for molecules in water, and order 49 of 53 clearly different pairs rightly, but its differences are about as far off as the measured ones are large. Against films' etch rates it's 27 kJ/mol (30%) off for Si, Ge and their compounds, and 44 (54%) too low for metals' oxides. It orders only 24 of 35 clear pairs of films rightly, and wrongly makes nitride faster than silica in dilute HF, and Ge slower than Si in H₂O₂."], "members": [{"member": "Si(NH₂)₃–NHSiH₃", "ωB97M-V": 68.1, "PBE0-D3(BJ)": 67.4, "r²SCAN-D4": 63.0, "LC-ωPBE-D3(BJ)": 71.2, "ωB97M-V in C-PCM": 80.8}, {"member": "Si(NH₂)₂F–NHSiH₃", "ωB97M-V": 53.1, "PBE0-D3(BJ)": 53.4, "r²SCAN-D4": 49.7, "LC-ωPBE-D3(BJ)": 58.3, "ωB97M-V in C-PCM": 47.8}, {"member": "SiF₃–NHSiH₃", "ωB97M-V": 22.2, "PBE0-D3(BJ)": 21.5, "r²SCAN-D4": 21.2, "LC-ωPBE-D3(BJ)": 27.2, "CCSD(T)": 27.8, "ωB97M-V in C-PCM": 16.1}], "agreement": {"margin": 4.0, "all methods": {"on_each_member's_sign": {"agree": 3, "disagree": 0}, "on_each_pair's_order": {"agree": 3, "disagree": 0}}, "PBE0-D3(BJ) against ωB97M-V": {"on_each_member's_sign": {"agree": 3, "disagree": 0}, "on_each_pair's_order": {"agree": 3, "disagree": 0}, "mean_difference": -0.367, "mean_absolute_difference_as_percent_of_the_mean_size": 1.2, "mean_absolute_difference_in_changes_between_members_as_percent_of_their_mean_size": 2.2}, "r²SCAN-D4 against ωB97M-V": {"on_each_member's_sign": {"agree": 3, "disagree": 0}, "on_each_pair's_order": {"agree": 3, "disagree": 0}, "mean_difference": -3.17, "mean_absolute_difference_as_percent_of_the_mean_size": 6.6, "mean_absolute_difference_in_changes_between_members_as_percent_of_their_mean_size": 8.9}, "LC-ωPBE-D3(BJ) against ωB97M-V": {"on_each_member's_sign": {"agree": 3, "disagree": 0}, "on_each_pair's_order": {"agree": 3, "disagree": 0}, "mean_difference": 4.43, "mean_absolute_difference_as_percent_of_the_mean_size": 9.3, "mean_absolute_difference_in_changes_between_members_as_percent_of_their_mean_size": 4.6}, "ωB97M-V in C-PCM against ωB97M-V": {"on_each_member's_sign": {"agree": 3, "disagree": 0}, "on_each_pair's_order": {"agree": 3, "disagree": 0}, "mean_difference": 0.433, "mean_absolute_difference_as_percent_of_the_mean_size": 16.8, "mean_absolute_difference_in_changes_between_members_as_percent_of_their_mean_size": 41.0}}}]}